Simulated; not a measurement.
{"formula": "Cs3Rh2O6", "space_group": "R-3", "property": "magnetic ordering temperature, exchange couplings and magnons", "method": {"name": "r²SCAN linear response, with a classical Monte Carlo", "program": "The DFT code and UppASD 6.0.2"}, "notes": ["These values belong to the calculated collinear order, which may well not be the real one, and another order would have others.", "The spins are turned slightly, with all the electrons free to relax, and the energy is mapped on E = −Σ J e·e over pairs of unit vectors, so a positive J favours parallel spins.", "The model leaves out anisotropy, which can hold a collinear order against a small gain.", "The Curie–Weiss temperature is much rougher than an ordering temperature, and can have the wrong sign where couplings compete.", "A coupling's neighbours are the number of such pairs that an atom of its first site has, on average.", "An element's sites are numbered as they come in the structure.", "The remaining notes are on the crystal's structure and ground state.", "Without a U, r²SCAN can turn an insulating oxide or halide with moments into a metal.", "r²SCAN can give a metal moments that are too large, or that the real one lacks, and can choose the wrong order."], "caution": "Some of these results are doubtful; see the notes after them.", "structure": {"cell": {"a": 11.882, "c": 10.546}, "sites": [["Cs", "18f", 0.0288, 0.4026, 0.3249], ["Rh", "3a", 0, 0, 0], ["Rh", "3b", 0, 0, 0.5], ["Rh", "6c", 0, 0, 0.2499], ["O", "18f", 0.021, 0.1356, 0.3765], ["O", "18f", 0.0317, 0.1381, 0.8743]], "relaxed_in": "r²SCAN", "starting_structure": "a guess, made by putting other elements into another crystal's structure, and relaxing or resizing it with learned potentials"}, "values": {"curie_temperature_K": null, "mean_field_temperature_K": 796, "curie_weiss_temperature_K": 788, "model_keeps_the_order": false, "magnon_bandwidth_meV": null, "mean_spins_with_what_they_induce_μB": {"Rh1": 1.54, "Rh2": 1.59, "Rh3": 1.44}, "chief_couplings": [{"pair": "Rh1–Rh3", "distance_Å": 2.64, "neighbours": 1, "J_meV": 160.2}, {"pair": "Rh1–Rh3", "distance_Å": 2.64, "neighbours": 1, "J_meV": 104.9}, {"pair": "Rh2–Rh3", "distance_Å": 2.64, "neighbours": 1, "J_meV": 158.8}, {"pair": "Rh2–Rh3", "distance_Å": 2.64, "neighbours": 1, "J_meV": 103.9}, {"pair": "Rh1–Rh2", "distance_Å": 5.27, "neighbours": 2, "J_meV": -33.4}, {"pair": "Rh1–Rh2", "distance_Å": 7.08, "neighbours": 3, "J_meV": -0.1}, {"pair": "Rh1–Rh2", "distance_Å": 7.08, "neighbours": 3, "J_meV": -0.07}, {"pair": "Rh3–Rh3", "distance_Å": 5.27, "neighbours": 2, "J_meV": -27.8}]}, "ground_state": {"method": "r²SCAN", "program": "dft", "energy_above_hull_meV_per_atom": 0, "magnetic_order": "ferromagnetic", "kind_of_order_is_decided_in_this_method": false}, "notes_on_the_results": {"notes": ["An oxide or a halide without a gap is often a false metal, whose couplings can be far from the real crystal's.", "In this calculation it is a metal. The moments on O1 (0.20 μB) and O2 (0.20 μB) count as induced, and not as spins. Induced moments are by Hirshfeld's partitioning.", "All of one atom's couplings add up to: Rh1 +202, Rh2 +198, Rh3 +211 meV. The model fades them out between 12 and 24 Å, and each sum is of the faded ones, though the chief couplings are given whole. Pairs that the crystal's symmetry relates have different couplings in this order, which no Heisenberg model on a rigid lattice would give. One cause may be that the order strains the cell, so that the pairs' lengths differ from those listed by up to 0.06 Å. The couplings are therefore averaged, and then add up to: Rh1 +202, Rh2 +198, Rh3 +211 meV.", "Cooled in UppASD, the model ends in a spiral or canted state, 0.30 meV per spin below this order. That gain is 0.3% of the cooled state's energy. In that state the Rh1–Rh2 pairs at 7.08 Å that are parallel in this order have a mean cosine of −0.49, and the Rh3–Rh3 pairs at 7.08 Å that are parallel in this order have a mean cosine of −0.48. That is for the averaged couplings. With those that were calculated, a small turn lowers this order's energy.", "In a classical Monte Carlo (UppASD) the cooled state orders at 24 K, against 796 K in mean field. Since that state isn't the collinear order that was calculated, only the mean-field figure, which is nearly the same for both, is given as a value. Its couplings of over a twentieth of the strongest join the spins only into chains. The Monte Carlo's figure then rests on what little holds the order together, and on the shape of the sample that was simulated, so it isn't given as a value. Whether and where the real crystal orders would also depend on quantum fluctuations and on the anisotropy, which is left out.", "The response is on a k-mesh of 250 points, with a smearing of 0.1 eV. The DFT code warned that this smearing is too wide for a gap on that mesh, so the couplings may be far from those at 0 K.", "A metal's distant couplings converge slowly. In our test on 142 metals of up to 16 atoms, by the force theorem, a k-mesh 1.5 times as fine, with the couplings faded out by 36 Å, changed the mean-field temperature by a median 1%. It changed those stiffnesses and magnon speeds that we would give as values by a median 3%, and one in ten by over 14%, and it reversed the order's stability against small turns in 9 of the metals.", "The remaining notes are on the crystal's structure and ground state.", "The magnetic order is undecided, since an order that lay near or below parallel spins in rougher runs has no final run on this structure.", "A distortion to a lower symmetry shifts atoms by up to 0.03 Å, which is averaged out in the structure that is given.", "The ground state leaves out spin–orbit coupling, which is strong on Rh, and can change or remove the moments, and with them the order and any gap."]}, "run_times": {"this_property": ["r²SCAN single point (22 atoms, 54 k-points, spin-polarised, light settings): 12 s on 16 vCPUs (Intel Xeon).", "r²SCAN single point with exchange couplings (22 atoms, 250 k-points, spin-polarised): 11 min on 16 vCPUs (Intel Xeon).", "UppASD, classical Heisenberg Monte Carlo temperature scan with the model's ground state (4 spins and 1,044 couplings per cell, supercells of some thousands of spins): 9.0 min on 2 vCPUs (AMD EPYC).", "Together these used 3.3 vCPU-hours."]}}